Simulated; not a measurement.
{"formula": "Gd5As2O10I", "space_group": "C2/m", "property": "band gap", "method": {"name": "HSE06, without phonons or spin–orbit coupling, but for the values that name the coupling", "program": "dft", "known_error": "In our tests on crystals other than halides to which it gave 4 to 6 eV, HSE06 missed 14 measured band gaps by 0.4 eV on average, nearly always too narrow, and 28 edges of absorption by as much, either way."}, "notes": ["Whether the gap is direct is judged in the zone of the magnetic cell, which is twice as large as the crystal's primitive cell and folds its bands.", "That is with the moments along c, and is only an estimate, since a magnet's band edges may be other states in the two methods.", "The remaining notes are on the crystal's structure and ground state.", "r²SCAN can choose the wrong magnetic order, or give one to a crystal that really has none."], "structure": {"cell": {"a": 12.246, "b": 5.639, "c": 9.038, "beta": 116.51}, "sites": [["Gd", "2a", 0, 0, 0], ["Gd", "4i", 0.256, 0, 0.8806], ["Gd", "4i", 0.4977, 0, 0.7126], ["As", "4i", 0.2204, 0, 0.3852], ["O", "4i", 0.365, 0, 0.3927], ["O", "8j", 0.1189, 0.2536, 0.9141], ["O", "8j", 0.1438, 0.236, 0.2399], ["I", "2c", 0, 0, 0.5]], "relaxed_in": "r²SCAN", "starting_structure": "a guess, made by putting other elements into another crystal's structure, and relaxing or resizing it with learned potentials"}, "values": {"band_gap_eV": 4.05, "gap_type": "indirect, but nearly direct", "least_direct_gap_eV": 4.07, "band_gap_with_spin_orbit_eV": 4.03}, "ground_state": {"method": "r²SCAN", "program": "dft", "energy_above_hull_meV_per_atom": 0, "band_gap_eV": 3.24, "band_gap_with_spin_orbit_eV": 3.22, "magnetic_order": "antiferromagnetic"}, "notes_on_the_results": {"notes": ["The gap with spin–orbit coupling is HSE06's, less the 0.02 eV that the coupling takes from the gap in r²SCAN on this structure."]}, "run_times": {"this_property": ["HSE06 single point with band energies (36 atoms, 12 k-points, bands at 4 k-points, spin-polarised): 45 s on 32 vCPUs (AMD EPYC)."]}}